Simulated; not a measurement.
{"formula": "Ca2PtSn", "space_group": "P2_1/m", "property": "plasma frequency and Fermi velocity", "method": {"name": "r²SCAN", "program": "The DFT code and BoltzTraP2 26.3.1", "known_error": "In our tests on 28 metals, its plasma frequencies missed the measured ones by 13% in the median and were mostly too high, most of all in the magnets Fe and FeSn, at 1.7 and 2.6 times the measured."}, "notes": ["BoltzTraP2 interpolated the bands from 686 irreducible k-points. The sums over the Fermi surface are at 300 K, without spin–orbit coupling. The plasma frequency is Drude's, unscreened. All electrons are taken to have one mean free path λ, which isn't calculated. Correlations that make electrons heavier are left out."], "caution": "The crystal's structure or ground state is in some doubt; see the notes after the results.", "values": {"plasma_frequency_eV": 2.38, "rms_fermi_velocity_1e5_m_per_s": 4.34, "resistivity_times_mean_free_path_1e-16_ohm_m2": 41.8, "lowest_plasma_frequency_eV": 1.04, "highest_plasma_frequency_eV": 3.76, "resistivity_times_mean_free_path_along_best_axis_1e-16_ohm_m2": 17.6, "resistivity_times_mean_free_path_along_worst_axis_1e-16_ohm_m2": 158}, "structure": {"cell": {"a": 5.637, "b": 4.75, "c": 8.399, "beta": 103.89}, "sites": [["Ca", "2e", 0.1994, 0.25, 0.4373], ["Ca", "2e", 0.7328, 0.25, 0.9192], ["Pt", "2e", 0.1746, 0.25, 0.7812], ["Sn", "2e", 0.6468, 0.25, 0.2729]], "relaxed_in": "r²SCAN", "starting_structure": "a guess, made by putting other elements into a known structure and scaling its cell"}, "ground_state": {"method": "r²SCAN", "program": "dft", "energy_above_hull_meV_per_atom": 112, "magnetic_order": "none"}, "notes_on_the_results": {"notes": ["The plasma frequency is 3.76 eV along b, 1.30 at 13° from a and 1.04 at 13° from the normal to the ab plane, with a root mean square of 2.38. On their own k-mesh, these sums have 0.31 states per eV and atom at the Fermi level.", "The resistivity times λ is 17.6 × 10⁻¹⁶ Ω m² along b, 117 at 16° from a and 158 at 16° from the normal to the ab plane, with a harmonic mean of 41.8.", "The remaining notes are on the crystal's structure and ground state.", "Started from a learned potential's guess instead, DFT relaxes the crystal into another form, with space group P2_1/m and 26.88 Å³ per atom, which is 6 meV per atom lower, and which the energy above the hull doesn't count."]}, "run_times": {"this_property": ["r²SCAN single point with band energies, 5 runs (8 atoms, 240 k-points): from 12 s (bands at 276 k-points) to 19 s (bands at 686 k-points) on 16 vCPUs (AMD EPYC), summing to 72 s.", "BoltzTraP2, band interpolation and Boltzmann transport, 3 runs (8 atoms, 5 bands): from 2 s (104 irreducible k-points) to 4 s (686 irreducible k-points) on 4 vCPUs (AMD EPYC), summing to 8 s.", "Together these used 20 vCPU-minutes."]}}